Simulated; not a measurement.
{"material": "P4/nmm PrSF(001) on I4/mcm SrS₂(112)", "family": "junctions of semiconductors and insulators", "design": {"substrate": "SrS2", "film": "PrSF", "fit": 1}, "method": "One abrupt interface between two stoichiometric slabs in vacuum, at 0 K, with the film strained to the substrate. Indices are on the axes of each space group's standard setting. Each crystal was relaxed beforehand in r²SCAN+rVV10 in VASP. The learned potential PET-MAD ranked its faces and endings, and with D3 chose the arrangement, and but for magnetic metals and some other magnets set the film's thinning and inner displacements and each slab's far face, which DFT holds as they are. r²SCAN+rVV10 in our DFT code (PAW, 480 eV, dipole correction) relaxed up to 6 Å on each side of the interface, and the same atoms of each slab alone, for up to three pairs of endings. The values are those of the pair with the highest work of separation less the cost of its two cuts, which is the potential's less what the bare slabs gain in DFT. Band edges are those of the unstrained bulk crystals in HSE06, plus any spin–orbit shift from r²SCAN in VASP, lined up by the atoms' potentials in each slab's middle, and followed to the interface along any field there.", "check_against_measurements": {"summary": "The valence offsets were compared with published measurements on 103 pairs, whatever face was measured, and the conduction offsets on 40, many of them derived from measured gaps. They were 0.91 and 0.93 eV off (root mean square). Half of the valence offsets were within 0.38 eV, but 19 missed by over 1 eV, and the worst by 3.9 eV. Sorted afterwards, those with a face that is said to be made neutral by a partly filled plane, or with a warning of a field, did no better than predicting no change, and those with a gap of over 6 eV were about 1.2 eV off. The work and the dipole are unchecked. About a fifth of the library was added after this comparison: most of its magnets, ordered alloys and semimetals, every crystal of over 24 atoms, and those with Pr, Nd or a noble gas.", "properties": {"valence offset": {"bar": "missed, with a mean error in a change of 0.92 eV, against a bar of 0.35 and 1.76 for predicting no change", "least_change_taken_as_resolved": "0.95 eV"}, "conduction offset": {"bar": "missed, with a mean error in a change of 0.70 eV, against a bar of 0.35 and 1.42 for predicting no change", "least_change_taken_as_resolved": "0.95 eV"}}}, "known_limit": "Our DFT code often warns that a k-mesh, which is shifted off Γ, lacks the crystal's symmetry. For 107 bulk crystals with that warning, the HSE06 gaps were within 0.1 eV of VASP's. Its effect on the slabs is untested.", "warnings": ["The 4f electrons of Pr are held in the core, as for a trivalent atom, by pslibrary's PAW files with an added f projector that was set by agreement with VASP.", "In real PrSF, 4f levels can lie inside this gap, which may then be narrower, and neither code has them.", "Nothing tests how far the two crystals would react in time, or whether this interface could be grown. Other faces, endings or oxygen contents can give very different values."], "caution": "Some of these results are doubtful; see the notes after them.", "substrate": {"formula": "SrS2", "space_group": "I4/mcm", "lattice_lengths_A": [6.103, 6.103, 7.635], "face": "(112)", "cells_in_the_ending": 1, "outer_planes_before_relaxing": "S, Sr₂S₂ at 0.7 Å, S at 1.4 Å, S at 2.9 Å", "on_the_relaxed_bare_face": "each element's outermost atom lies at a depth of 0.0 Å for S and 0.8 Å for Sr", "hse06_gap_eV": 2.38, "r2scan_rvv10_gap_without_spin_orbit_coupling_eV": 1.68, "spin_orbit_coupling_included": true, "bare_ionisation_energy_eV": 4.36, "bare_electron_affinity_eV": 1.98}, "film": {"formula": "PrSF", "space_group": "P4/nmm", "lattice_lengths_A": [3.972, 3.972, 6.928], "face": "(001)", "cells_in_the_ending": 1, "outer_planes_before_relaxing": "S, Pr at 0.8 Å, F₂ at 2.4 Å", "on_the_relaxed_bare_face": "each element's outermost atom lies at a depth of 0.0 Å for S, 0.9 Å for Pr and 2.4 Å for F", "note": "The lattice lengths are the unstrained crystal's, and the bare levels the strained film's.", "hse06_gap_eV": 2.08, "r2scan_rvv10_gap_without_spin_orbit_coupling_eV": 1.63, "spin_orbit_coupling_included": true, "bare_ionisation_energy_eV": 6.87, "bare_electron_affinity_eV": 4.8}, "fit": "6 cells of PrSF(001) on 2 of SrS₂(112), with [110] along [11-1], in 99.5 Å² and 192 atoms; the film is strained by +2.6% and +2.4% in the plane and −2.7% along its normal", "values": {"valence_offset_eV": -1.85, "conduction_offset_eV": -2.14, "work_of_separation_J_per_m2": 0.59, "shortest_distance_across_A": 2.76, "interface_dipole_eV": 0.67, "alignment": "staggered (type II), with the lower conduction edge in PrSF and the higher valence edge in SrS₂"}, "standard_errors": {"valence_offset_eV": 0.2, "conduction_offset_eV": 0.2, "interface_dipole_eV": 0.2}, "definitions": {"valence_offset_eV": "The film's valence edge less the substrate's.", "conduction_offset_eV": "The film's conduction edge less the substrate's.", "work_of_separation_J_per_m2": "The energy to part the interface into two relaxed slabs, with the film still strained.", "shortest_distance_across_A": "The shortest distance between an atom of the substrate and one of the film.", "interface_dipole_eV": "How far joining raises the film's levels against the substrate's, from where a common vacuum level puts them.", "standard_errors": "Rough allowances for tied endings, a field in a slab, charge in r²SCAN's bands or a semimetal's gap on the k-mesh. They aren't statistical, and leave out the method's own error."}, "search": ["the learned potential PET-MAD, with D3's dispersion, relaxed 32 placings, and has a work of separation of 0.58 J/m² for this one", "SrS₂ ends, before relaxing and in one cell of its face, in S, Sr₂S₂ at 0.7 Å, S at 1.4 Å, S at 2.9 Å", "PrSF ends, before relaxing and in one cell of its face, in S, Pr at 0.8 Å, F₂ at 2.4 Å", "the potential has no spin, and was given La in place of Pr"], "other_endings": [], "bonding": "shortest distance across 2.76 Å (S–S, the film's atom first); contacts within 1.17 times their covalent radii and 0.7 Å of both atoms' shortest: Pr–S 2.0 per nm² at 3.01–3.06 Å, S–Sr 4.0 per nm² at 3.04–3.27 Å", "structure": {"cell_A": [[5.762, 0.0, 0.0], [0.0, 17.261, 0.0], [0.0, 0.0, 53.76]], "symbols": "S Sr Sr S S S S Sr Sr S S S S Sr Sr S S S S Sr Sr S S S S Sr Sr S S S S Sr Sr S S S S Sr Sr S S S S Sr Sr S S S S Sr Sr S S S S Sr Sr S S S S Sr Sr S S S S Sr Sr S S S S Sr Sr S S S S Sr Sr S S S S Pr F F Pr S S Pr F F Pr S S Pr F F Pr S S Pr F F Pr S S Pr F F Pr S S Pr F F Pr S S Pr F F Pr S S Pr F F Pr S S Pr F F Pr S S Pr F F Pr S S Pr F F Pr S S Pr F F Pr S S Pr F F Pr S S Pr F F Pr S S Pr F F Pr S S Pr F F Pr S S Pr F F Pr S S Pr F F Pr S", "substrate_atoms": 84, "positions_from_the_learned_potential_A": [[4.64, 6.47, 7.23], [0.78, 17.23, 8.05], [0.79, 4.35, 8.05], [3.7, 1.1, 7.95], [3.71, 3.22, 7.95], [3.04, 6.48, 8.59], [1.26, 2.16, 10.13], [3.38, 4.31, 10.81], [3.39, 0.01, 10.81], [0.51, 5.42, 10.83], [0.52, 7.53, 10.83], [5.45, 2.16, 11.54], [3.81, 6.47, 12.99], [0.14, 0.0, 13.68], [0.14, 4.32, 13.68], [3.02, 1.11, 13.68], [3.02, 3.21, 13.68], [2.23, 6.47, 14.38], [0.58, 2.16, 15.85], [2.67, 4.32, 16.54], [2.67, 0.0, 16.54], [5.55, 5.42, 16.54], [5.55, 7.52, 16.54], [4.76, 2.16, 17.24], [3.11, 6.47, 18.71], [5.2, 0.0, 19.4], [5.2, 4.32, 19.4], [2.32, 1.11, 19.4], [2.32, 3.21, 19.4], [1.53, 6.47, 20.1], [5.63, 2.15, 21.55], [1.96, 4.32, 22.3], [1.96, 0.02, 22.25], [4.82, 5.42, 22.26], [4.82, 7.53, 22.26], [4.05, 2.17, 22.96], [2.29, 6.47, 24.53], [4.37, 17.23, 25.17], [4.62, 4.22, 25.09], [1.38, 1.09, 25.05], [1.76, 3.16, 25.13], [0.54, 6.47, 25.7], [4.64, 15.1, 7.23], [0.78, 8.6, 8.05], [0.79, 12.98, 8.05], [3.7, 9.73, 7.95], [3.71, 11.85, 7.95], [3.04, 15.11, 8.59], [1.26, 10.79, 10.13], [3.38, 12.94, 10.81], [3.39, 8.64, 10.81], [0.51, 14.05, 10.83], [0.52, 16.16, 10.83], [5.45, 10.79, 11.54], [3.81, 15.1, 12.99], [0.14, 8.63, 13.68], [0.14, 12.95, 13.68], [3.02, 9.74, 13.68], [3.02, 11.84, 13.68], [2.23, 15.1, 14.38], [0.58, 10.79, 15.85], [2.67, 12.95, 16.54], [2.67, 8.63, 16.54], [5.55, 14.05, 16.54], [5.55, 16.16, 16.54], [4.76, 10.79, 17.24], [3.11, 15.1, 18.71], [5.2, 8.63, 19.4], [5.2, 12.95, 19.4], [2.32, 9.74, 19.4], [2.32, 11.84, 19.4], [1.53, 15.1, 20.1], [5.63, 10.79, 21.55], [1.97, 12.93, 22.25], [1.96, 8.62, 22.3], [4.89, 14.05, 22.24], [4.89, 16.16, 22.24], [4.05, 10.78, 22.96], [2.59, 15.1, 24.26], [4.62, 8.71, 25.1], [4.37, 12.97, 25.16], [1.76, 9.78, 25.14], [1.38, 11.85, 25.05], [1.15, 15.1, 25.8], [5.62, 6.5, 46.53], [5.62, 3.62, 45.65], [4.18, 5.06, 44.05], [1.29, 5.05, 44.05], [5.61, 6.49, 42.46], [5.61, 3.62, 41.64], [5.61, 6.49, 39.57], [5.61, 3.62, 38.77], [4.17, 5.06, 37.24], [1.29, 5.06, 37.23], [5.61, 6.49, 35.7], [5.61, 3.62, 34.9], [5.61, 6.49, 32.83], [5.61, 3.64, 32.03], [4.19, 5.03, 30.43], [1.31, 5.05, 30.34], [5.71, 6.5, 28.7], [5.47, 3.54, 27.94], [5.62, 12.25, 46.53], [5.62, 9.37, 45.65], [4.18, 10.81, 44.05], [1.29, 10.81, 44.05], [5.61, 12.25, 42.46], [5.61, 9.37, 41.64], [5.61, 12.25, 39.57], [5.61, 9.37, 38.77], [4.17, 10.81, 37.24], [1.29, 10.81, 37.23], [5.61, 12.25, 35.7], [5.61, 9.37, 34.9], [5.61, 12.25, 32.83], [5.61, 9.34, 32.03], [4.17, 10.79, 30.46], [1.29, 10.8, 30.39], [5.56, 12.24, 28.96], [5.47, 9.45, 27.93], [2.74, 9.38, 46.53], [2.74, 6.5, 45.65], [1.3, 7.93, 44.05], [4.17, 7.93, 44.05], [2.73, 9.37, 42.46], [2.73, 6.49, 41.64], [2.73, 9.37, 39.57], [2.73, 6.5, 38.77], [1.29, 7.93, 37.24], [4.17, 7.93, 37.23], [2.73, 9.37, 35.7], [2.73, 6.49, 34.9], [2.73, 9.37, 32.83], [2.76, 6.49, 31.98], [1.3, 7.93, 30.34], [4.19, 7.96, 30.43], [2.73, 9.38, 28.81], [2.98, 6.5, 27.94], [5.62, 0.75, 46.53], [5.62, 15.13, 45.65], [4.18, 16.56, 44.05], [1.29, 16.56, 44.05], [5.61, 0.74, 42.46], [5.61, 15.12, 41.64], [5.61, 0.74, 39.57], [5.61, 15.13, 38.77], [4.17, 16.56, 37.24], [1.29, 16.56, 37.23], [5.61, 0.74, 35.7], [5.61, 15.12, 34.9], [5.61, 0.74, 32.83], [5.58, 15.12, 32.02], [4.16, 16.6, 30.49], [1.26, 16.54, 30.36], [5.56, 0.75, 28.96], [5.24, 15.13, 27.98], [2.74, 15.13, 46.53], [2.74, 12.25, 45.65], [1.3, 13.69, 44.05], [4.17, 13.68, 44.05], [2.73, 15.12, 42.46], [2.73, 12.25, 41.64], [2.73, 15.13, 39.57], [2.73, 12.25, 38.77], [1.29, 13.69, 37.24], [4.17, 13.69, 37.23], [2.73, 15.12, 35.7], [2.73, 12.25, 34.9], [2.73, 15.13, 32.83], [2.73, 12.26, 32.04], [1.26, 13.71, 30.36], [4.16, 13.65, 30.49], [2.52, 15.13, 28.64], [2.9, 12.24, 27.97], [2.74, 3.62, 46.53], [2.74, 0.74, 45.65], [1.3, 2.18, 44.05], [4.17, 2.18, 44.05], [2.73, 3.62, 42.46], [2.73, 0.74, 41.64], [2.73, 3.62, 39.57], [2.73, 0.74, 38.77], [1.29, 2.18, 37.24], [4.17, 2.18, 37.23], [2.73, 3.62, 35.7], [2.73, 0.74, 34.9], [2.73, 3.62, 32.83], [2.73, 0.73, 32.04], [1.29, 2.19, 30.39], [4.16, 2.19, 30.47], [2.73, 3.61, 28.82], [2.9, 0.75, 27.97]], "relaxed_positions_A": [[4.64, 6.47, 7.23], [0.78, 17.23, 8.05], [0.79, 4.35, 8.05], [3.7, 1.1, 7.95], [3.71, 3.22, 7.95], [3.04, 6.48, 8.59], [1.26, 2.16, 10.13], [3.38, 4.31, 10.81], [3.39, 0.01, 10.81], [0.51, 5.42, 10.83], [0.52, 7.53, 10.83], [5.45, 2.16, 11.54], [3.81, 6.47, 12.99], [0.14, 0.0, 13.68], [0.14, 4.32, 13.68], [3.02, 1.11, 13.68], [3.02, 3.21, 13.68], [2.23, 6.47, 14.38], [0.58, 2.16, 15.85], [2.67, 4.32, 16.54], [2.67, 0.0, 16.54], [5.55, 5.42, 16.54], [5.55, 7.52, 16.54], [4.76, 2.16, 17.24], [3.11, 6.47, 18.71], [5.2, 0.0, 19.4], [5.2, 4.32, 19.4], [2.32, 1.11, 19.4], [2.32, 3.21, 19.4], [1.53, 6.47, 20.1], [5.63, 2.15, 21.56], [1.97, 4.33, 22.3], [1.96, 0.02, 22.25], [4.82, 5.42, 22.27], [4.82, 7.53, 22.27], [4.04, 2.17, 22.96], [2.28, 6.48, 24.56], [4.37, 17.23, 25.15], [4.67, 4.19, 25.08], [1.36, 1.14, 25.08], [1.82, 3.19, 25.19], [0.52, 6.48, 25.72], [4.64, 15.1, 7.23], [0.78, 8.6, 8.05], [0.79, 12.98, 8.05], [3.7, 9.73, 7.95], [3.71, 11.85, 7.95], [3.04, 15.11, 8.59], [1.26, 10.79, 10.13], [3.38, 12.94, 10.81], [3.39, 8.64, 10.81], [0.51, 14.05, 10.83], [0.52, 16.16, 10.83], [5.45, 10.79, 11.54], [3.81, 15.1, 12.99], [0.14, 8.63, 13.68], [0.14, 12.95, 13.68], [3.02, 9.74, 13.68], [3.02, 11.84, 13.68], [2.23, 15.1, 14.38], [0.58, 10.79, 15.85], [2.67, 12.95, 16.54], [2.67, 8.63, 16.54], [5.55, 14.05, 16.54], [5.55, 16.16, 16.54], [4.76, 10.79, 17.24], [3.11, 15.1, 18.71], [5.2, 8.63, 19.4], [5.2, 12.95, 19.4], [2.32, 9.74, 19.4], [2.32, 11.84, 19.4], [1.53, 15.1, 20.1], [5.63, 10.79, 21.56], [1.96, 12.93, 22.25], [1.97, 8.62, 22.3], [4.9, 14.05, 22.25], [4.9, 16.16, 22.25], [4.04, 10.78, 22.96], [2.59, 15.1, 24.26], [4.67, 8.76, 25.09], [4.37, 12.98, 25.15], [1.81, 9.76, 25.2], [1.36, 11.81, 25.08], [1.18, 15.11, 25.83], [5.61, 6.5, 46.4], [5.61, 3.62, 45.52], [4.17, 5.05, 43.92], [1.28, 5.05, 43.92], [5.6, 6.49, 42.33], [5.6, 3.61, 41.51], [5.6, 6.49, 39.44], [5.6, 3.62, 38.64], [4.16, 5.05, 37.11], [1.28, 5.05, 37.1], [5.6, 6.49, 35.57], [5.6, 3.61, 34.77], [5.6, 6.49, 32.7], [5.6, 3.64, 31.9], [4.19, 5.02, 30.37], [1.3, 5.05, 30.28], [5.72, 6.49, 28.68], [5.49, 3.53, 27.94], [5.61, 12.25, 46.4], [5.61, 9.37, 45.52], [4.17, 10.81, 43.92], [1.28, 10.8, 43.92], [5.6, 12.24, 42.33], [5.6, 9.37, 41.51], [5.6, 12.24, 39.44], [5.6, 9.37, 38.64], [4.16, 10.81, 37.11], [1.28, 10.81, 37.1], [5.6, 12.24, 35.57], [5.6, 9.37, 34.77], [5.6, 12.24, 32.7], [5.6, 9.34, 31.9], [4.15, 10.79, 30.41], [1.29, 10.8, 30.33], [5.54, 12.23, 28.96], [5.49, 9.45, 27.94], [2.73, 9.37, 46.4], [2.73, 6.49, 45.52], [1.29, 7.93, 43.92], [4.16, 7.93, 43.92], [2.72, 9.37, 42.33], [2.72, 6.49, 41.51], [2.72, 9.37, 39.44], [2.72, 6.49, 38.64], [1.28, 7.93, 37.11], [4.16, 7.93, 37.1], [2.72, 9.37, 35.57], [2.72, 6.49, 34.77], [2.72, 9.37, 32.7], [2.76, 6.49, 31.85], [1.3, 7.93, 30.28], [4.19, 7.96, 30.37], [2.73, 9.38, 28.78], [2.96, 6.49, 27.95], [5.61, 0.74, 46.4], [5.61, 15.12, 45.52], [4.17, 16.56, 43.92], [1.28, 16.56, 43.92], [5.6, 0.73, 42.33], [5.6, 15.12, 41.51], [5.6, 0.74, 39.44], [5.6, 15.12, 38.64], [4.16, 16.56, 37.11], [1.28, 16.56, 37.1], [5.6, 0.74, 35.57], [5.6, 15.12, 34.77], [5.6, 0.74, 32.7], [5.56, 15.12, 31.9], [4.15, 16.6, 30.44], [1.26, 16.53, 30.3], [5.54, 0.75, 28.96], [5.24, 15.13, 28.0], [2.73, 15.13, 46.4], [2.73, 12.25, 45.52], [1.29, 13.68, 43.92], [4.16, 13.68, 43.92], [2.72, 15.12, 42.33], [2.72, 12.24, 41.51], [2.72, 15.12, 39.44], [2.72, 12.25, 38.64], [1.28, 13.68, 37.11], [4.16, 13.68, 37.1], [2.72, 15.12, 35.57], [2.72, 12.24, 34.77], [2.72, 15.12, 32.7], [2.72, 12.26, 31.91], [1.25, 13.71, 30.29], [4.15, 13.64, 30.44], [2.49, 15.12, 28.6], [2.89, 12.24, 27.96], [2.73, 3.62, 46.4], [2.73, 0.74, 45.52], [1.29, 2.18, 43.92], [4.16, 2.17, 43.92], [2.72, 3.61, 42.33], [2.72, 0.74, 41.51], [2.72, 3.61, 39.44], [2.72, 0.74, 38.64], [1.28, 2.18, 37.11], [4.16, 2.18, 37.1], [2.72, 3.61, 35.57], [2.72, 0.74, 34.77], [2.72, 3.61, 32.7], [2.72, 0.73, 31.91], [1.29, 2.19, 30.33], [4.15, 2.2, 30.41], [2.73, 3.6, 28.78], [2.88, 0.74, 27.96]], "largest_force_eV_per_A": 0.052}, "notes_on_the_results": {"warnings": ["In r²SCAN's narrower gaps the two crystals' bands overlap, so charge that passes between them may make the offsets too small."]}, "run_times": ["structure search with the learned potential PET-MAD and D3 (192 atoms): 398 s on 16 vCPUs (AMD EPYC).", "r²SCAN+rVV10 potentials and edges of a bulk crystal in our DFT code, 2 runs (6 atoms): 5 to 6 s each on 16 vCPUs (AMD EPYC, Intel Xeon).", "HSE06 band edges of a bulk crystal in our DFT code (6 atoms): 10 s on 16 vCPUs (AMD EPYC).", "HSE06 band edges of a bulk crystal in our DFT code (6 atoms): 21 s on 16 vCPUs (Intel Xeon).", "r²SCAN+rVV10 relaxation of a slab in our DFT code, 3 runs (84 to 192 atoms): 179 to 1,515 s each on 16 vCPUs (Intel Xeon).", "r²SCAN+rVV10 single point of a slab in our DFT code, 3 runs (84 to 192 atoms): 61 to 572 s each on 16 vCPUs (AMD EPYC, Intel Xeon)."]}